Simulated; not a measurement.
{"material": "amorphous As₃₉Ga₉Se₃₀.₂Te₂₁.₈", "family": "chalcogenide glasses", "design": {"Ge": 0, "As": 39, "Sb": 0, "Si": 0, "Ga": 9, "chalcogens": {"Se": 58, "Te": 42}}, "nominal_atomic_percent": {"As": 39, "Ga": 9, "Se": 30.16, "Te": 21.84}, "method": "One small cell of this glass, which a learned potential quenched from the melt. r²SCAN-D3 in the DFT code relaxed the atoms without spin, in a cell whose volume the potential had set, and HSE06 was run on the result. A gap lies between a cell's highest filled and lowest empty levels at Γ. The gap without tail states leaves about four orbitals per hundred atoms out of each band. The formation energy is from the elements' crystals, with no correction. The quench is many orders of magnitude faster than any real melt's, and the glass has no hydrogen or pores, so a deposited film may be denser or lighter. This composition may crystallise or unmix when it is really melted. In tests r²SCAN-D3 lowered the potential's resting cells by 20 to 75 meV/atom, so the potential's structures are approximate.", "check_against_measurements": "None of these values has been checked against measurements.", "atoms_in_the_cell": {"As": 31, "Ga": 7, "Se": 24, "Te": 17}, "shows_crystalline_order": false, "formation_energy_ev_per_atom": -0.064, "r2scan_gap_ev": 0.484, "r2scan_gap_without_tail_states_ev": 1.272, "hse06_gap_ev": 0.7, "hse06_gap_without_tail_states_ev": 1.672, "relaxation": {"converged": true, "steps": 15, "energy_change_ev": -2.116, "largest_force_left_ev_per_angstrom": 0.05}, "structure_from_the_learned_potential": {"cubic_cell_side_angstrom": 13.36, "positions_angstrom": {"As": [[5.67, 10.434, 0.37], [2.494, 2.575, 5.528], [11.609, 2.463, 11.479], [0.635, 2.066, 3.938], [1.993, 7.993, 7.179], [10.627, 5.89, 2.082], [3.258, 5.796, 7.148], [0.127, 4.268, 0.736], [4.359, 0.209, 7.806], [5.808, 1.401, 10.896], [4.215, 4.497, 12.822], [12.923, 6.58, 1.458], [13.099, 7.209, 12.344], [5.269, 8.563, 5.525], [11.531, 10.12, 12.341], [12.672, 11.926, 2.822], [4.668, 6.047, 10.822], [5.556, 2.28, 8.559], [8.243, 8.506, 12.313], [0.91, 5.08, 11.884], [1.517, 13.111, 3.2], [0.496, 11.221, 0.734], [4.307, 6.973, 2.153], [6.164, 0.544, 4.443], [12.569, 4.367, 10.204], [8.701, 0.407, 4.301], [11.104, 3.831, 0.294], [9.033, 0.512, 9.776], [12.996, 13.258, 12.989], [3.538, 4.279, 4.038], [6.679, 5.988, 7.743]], "Ga": [[11.722, 9.904, 6.045], [9.263, 7.388, 6.299], [5.378, 2.533, 1.949], [8.437, 10.367, 4.563], [11.94, 8.088, 9.269], [0.865, 12.958, 6.447], [12.191, 11.878, 9.329]], "Se": [[8.604, 5.096, 6.652], [2.617, 12.291, 1.203], [8.968, 8.099, 4.056], [9.306, 2.673, 10.857], [3.205, 4.84, 9.344], [2.648, 12.19, 5.03], [3.954, 9.322, 7.453], [3.0, 3.077, 2.051], [5.658, 0.181, 2.155], [3.439, 8.353, 3.907], [11.641, 7.581, 6.911], [7.408, 10.749, 12.077], [12.532, 0.988, 5.495], [10.77, 12.389, 12.648], [10.611, 10.069, 9.936], [0.106, 10.888, 7.464], [6.387, 3.846, 0.212], [11.375, 4.924, 4.153], [8.982, 11.942, 2.791], [8.876, 2.341, 2.881], [9.738, 11.071, 6.449], [6.04, 10.759, 4.912], [11.123, 0.504, 8.591], [10.031, 8.968, 0.482]], "Te": [[3.884, 9.484, 12.022], [7.709, 8.388, 8.119], [0.401, 5.833, 4.252], [3.457, 2.197, 11.721], [11.129, 1.708, 1.81], [7.03, 5.12, 10.219], [7.812, 1.407, 7.591], [6.662, 8.134, 1.202], [5.05, 12.393, 10.032], [1.926, 1.013, 8.432], [10.861, 6.268, 10.925], [2.47, 7.964, 0.469], [0.894, 12.34, 10.869], [1.153, 8.248, 9.688], [1.015, 4.416, 6.767], [12.848, 9.51, 3.746], [6.068, 3.352, 4.375]]}}, "structure_relaxed_by_dft": {"cubic_cell_side_angstrom": 13.36, "positions_angstrom": {"As": [[5.666, 10.315, 0.895], [2.513, 2.52, 5.386], [11.614, 2.442, 11.44], [0.634, 2.097, 3.796], [2.086, 8.026, 7.296], [10.528, 5.994, 2.58], [3.136, 5.78, 7.24], [13.261, 4.197, 0.873], [4.009, 0.347, 8.045], [5.858, 1.863, 10.741], [4.308, 4.97, 12.81], [12.777, 6.528, 1.604], [12.684, 7.209, 12.51], [5.419, 8.15, 5.38], [11.637, 10.149, 12.123], [12.625, 11.944, 2.921], [4.813, 6.223, 10.661], [5.359, 2.435, 8.381], [8.045, 8.796, 12.068], [0.791, 5.217, 12.128], [1.424, 13.124, 3.276], [0.425, 11.3, 0.823], [3.933, 7.073, 2.262], [6.022, 0.429, 3.997], [12.667, 4.388, 10.27], [8.567, 0.3, 4.238], [10.981, 3.623, 0.163], [8.954, 0.444, 9.703], [12.969, 13.256, 12.928], [3.463, 4.293, 3.943], [7.091, 5.645, 7.637]], "Ga": [[11.835, 9.998, 5.976], [9.679, 7.084, 6.327], [5.407, 2.699, 1.638], [8.636, 10.197, 4.408], [12.099, 8.1, 9.224], [0.762, 13.253, 6.56], [12.102, 11.931, 9.248]], "Se": [[9.239, 4.814, 6.905], [2.595, 12.26, 1.302], [9.237, 7.717, 4.001], [9.266, 2.484, 11.0], [3.175, 4.908, 9.485], [2.591, 12.434, 5.175], [4.465, 8.56, 7.656], [3.021, 3.133, 1.913], [5.838, 0.359, 1.594], [3.281, 8.359, 4.254], [12.01, 7.669, 6.869], [7.221, 11.0, 12.525], [12.449, 1.117, 5.362], [10.76, 12.331, 12.706], [10.631, 10.024, 9.876], [0.117, 11.086, 7.45], [6.504, 4.325, 0.267], [11.679, 4.762, 4.256], [8.888, 11.857, 2.657], [8.913, 2.278, 2.885], [9.72, 10.916, 6.408], [6.232, 10.226, 4.538], [11.036, 0.581, 8.532], [10.029, 8.85, 0.074]], "Te": [[3.622, 10.194, 12.56], [7.874, 8.165, 7.846], [0.723, 5.846, 4.232], [3.656, 2.523, 11.954], [11.004, 1.483, 1.638], [7.036, 4.898, 10.194], [7.637, 1.388, 7.578], [6.393, 7.765, 0.73], [4.876, 12.74, 10.284], [1.58, 1.387, 8.614], [10.847, 6.233, 10.731], [2.242, 8.208, 0.676], [0.786, 12.186, 10.853], [1.27, 8.229, 9.836], [1.007, 4.137, 6.79], [13.063, 9.543, 3.775], [6.013, 3.117, 4.297]]}}, "run_times": ["a learned potential's quench at 0.5 K/ps in LAMMPS, 4 melts to a run, 4 runs (399 to 401 atoms): 5,519 to 5,617 s each on 4 vCPUs (Intel Xeon).", "a learned potential's quench of 6 small cells in LAMMPS (79 atoms): 195 s on 4 vCPUs (AMD EPYC).", "r²SCAN-D3 relaxation, 6 runs (79 to 80 atoms): 218 to 857 s each on 16 vCPUs (Intel Xeon).", "r²SCAN-D3 single point, 6 runs (79 to 80 atoms): 14 to 30 s each on 16 vCPUs (Intel Xeon).", "HSE06 single point, 6 runs (79 to 80 atoms): 36 to 99 s each on 16 vCPUs (AMD EPYC, Intel Xeon)."]}